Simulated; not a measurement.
{"stack": "amorphous HfO₂ on amorphous InGa₃Zn₂O₈", "model": "The clean cell has 260 atoms and is 11.0 × 11.0 Å in the plane. It repeats 14 Å of amorphous InGa₃Zn₂O₈ and 12 Å of amorphous HfO₂, with no vacuum. The periodic stack has 14 Å of amorphous InGa₃Zn₂O₈ and 12 Å of amorphous HfO₂, with two abrupt interfaces and no hydrogen. Both glasses were melted and quenched together, with walls to keep their cations from mixing, on the learned potential NEP89, and then annealed on the learned potential PET-MAD, while a restraint kept the layers from polarising along the normal. This one was chosen from 8 that r²SCAN relaxed, by their energies, gaps, built-in fields and odd coordinations. It was quenched as InGaZnO₄, and Ga then replaced half of the In, evenly in depth and on the sites with fewer neighbours. r²SCAN aged it by keeping whichever of 601 local disturbances lowered it, and relaxed its atoms and its period at a fixed area. The glass rearranged on that replacement, with atoms moving by up to 2.3 Å, so a site may have other neighbours than in the InGaZnO₄ stack. It is one model of many possible local structures.", "method": "Plane-wave PAW DFT, with waves that fade out about a cutoff of 510 eV and end at 561, the one k-point (¼, ¼, ¼) and 0.01 eV of Gaussian smearing. The meta-GGA r²SCAN and the screened hybrid HSE06 each relaxed all the atoms, at a fixed lattice. A layer's band edges are calculated apart, in the same functional on a k-mesh, and lined up by the potential at its inner atoms. They are the bulk material's, and lack a thin layer's confinement, though a monolayer's are those of the lone sheet. A crystal's have r²SCAN's shift from spin–orbit coupling, which nothing else has, and a glass's lie in the tails of its bands. The edges of amorphous InGa₃Zn₂O₈ are the mean highest filled and lowest empty levels of 6 bulk cells of about 110 atoms. They lie in its bands' tails, lack spin–orbit coupling, and in HSE06 scatter by 0.08 and 0.06 eV. Learned potentials quenched those cells, which were picked from more for a low energy and a wide gap, and DFT relaxed them. The edges of amorphous HfO₂ are the mean highest filled and lowest empty levels of 6 bulk cells of about 110 atoms. They lie in its bands' tails, lack spin–orbit coupling, and in HSE06 scatter by 0.10 and 0.05 eV. Learned potentials quenched those cells, which were picked from more for a low energy and a wide gap, and DFT relaxed them.", "known_errors": "Against 36 measured valence offsets at insulators, HSE06 was 0.73 eV off on average (36% of their size), mostly too low. That missed our marks, but beat predicting no change between like cases. Against 21 measured barriers for electrons, counted from either edge of the channel, HSE06 was 0.62 eV off on average (19% of their size). That missed our marks, but beat predicting no change between like cases. Laboratories differ by over 1 eV on several of these pairs, and many samples have an interlayer that these stacks lack. So small an interface with a glass has a dipole of its own: over the unstrained models of SiO₂ on Si(001), HSE06's barrier for holes runs from 3.4 to 4.1 eV, a range of 18%.", "band_offsets": [{"at": "interface 1, amorphous InGa₃Zn₂O₈ under amorphous HfO₂", "from": "amorphous InGa₃Zn₂O₈", "into": "amorphous HfO₂", "barrier for holes, eV": {"HSE06": -0.56, "HISS": -0.59, "TASK": -0.42, "r²SCAN": -0.45}, "barrier for electrons, eV": {"HSE06": 3.25, "HISS": 3.14, "TASK": 3.03, "r²SCAN": 3.19}}, {"at": "interface 2, amorphous InGa₃Zn₂O₈ over amorphous HfO₂", "from": "amorphous InGa₃Zn₂O₈", "into": "amorphous HfO₂", "barrier for holes, eV": {"HSE06": -0.06, "HISS": -0.13, "TASK": 0.09, "r²SCAN": 0.08}, "barrier for electrons, eV": {"HSE06": 2.76, "HISS": 2.68, "TASK": 2.51, "r²SCAN": 2.66}}], "layers": [{"material": "amorphous InGa₃Zn₂O₈", "heights_angstrom": [0.0, 13.7], "bulk_gap_eV": {"HSE06": 2.86, "HISS": 3.81, "TASK": 2.71, "r²SCAN": 1.71}, "HSE06's slope of an electron's energy along z, eV/nm, by a fit that is drawn towards zero where the sites scatter": -0.3}, {"material": "amorphous HfO₂", "heights_angstrom": [13.7, 26.0], "bulk_gap_eV": {"HSE06": 5.55, "HISS": 6.36, "TASK": 5.32, "r²SCAN": 4.44}, "HSE06's slope of an electron's energy along z, eV/nm, by a fit that is drawn towards zero where the sites scatter": -0.07}], "this_cell's_own_gap_at_its_k_point_eV": {"HSE06": 3.53, "HISS": 4.42, "TASK": 3.29, "r²SCAN": 2.32}, "structure_in_HSE06": {"lattice_angstrom": [[11.0, 0.0, 0.0], [0.0, 11.0, 0.0], [0.0, 0.0, 25.96]], "symbols": ["Ga", "Ga", "Ga", "Ga", "Ga", "Ga", "Ga", "Ga", "Ga", "Ga", "Ga", "Ga", "Ga", "Ga", "Ga", "Ga", "Ga", "Ga", "Ga", "Ga", "Ga", "Ga", "In", "In", "In", "In", "Ga", "In", "Ga", "Ga", "Ga", "In", "Ga", "In", "Ga", "Ga", "In", "In", "In", "Ga", "Zn", "Zn", "Zn", "Zn", "Zn", "Zn", "Zn", "Zn", "Zn", "Zn", "Zn", "Zn", "Zn", "Zn", "Zn", "Zn", "Zn", "Zn", "Zn", "Zn", "O", "O", "O", "O", "O", "O", "O", "O", "O", "O", "O", "O", "O", "O", "O", "O", "O", "O", "O", "O", "O", "O", "O", "O", "O", "O", "O", "O", "O", "O", "O", "O", "O", "O", "O", "O", "O", "O", "O", "O", "O", "O", "O", "O", "O", "O", "O", "O", "O", "O", "O", "O", "O", "O", "O", "O", "O", "O", "O", "O", "O", "O", "O", "O", "O", "O", "O", "O", "O", "O", "O", "O", "O", "O", "O", "O", "O", "O", "O", "O", "Hf", "Hf", "Hf", "Hf", "Hf", "Hf", "Hf", "Hf", "Hf", "Hf", "Hf", "Hf", "Hf", "Hf", "Hf", "Hf", "Hf", "Hf", "Hf", "Hf", "Hf", "Hf", "Hf", "Hf", "Hf", "Hf", "Hf", "Hf", "Hf", "Hf", "Hf", "Hf", "Hf", "Hf", "Hf", "Hf", "Hf", "Hf", "Hf", "Hf", "O", "O", "O", "O", "O", "O", "O", "O", "O", "O", "O", "O", "O", "O", "O", "O", "O", "O", "O", "O", "O", "O", "O", "O", "O", "O", "O", "O", "O", "O", "O", "O", "O", "O", "O", "O", "O", "O", "O", "O", "O", "O", "O", "O", "O", "O", "O", "O", "O", "O", "O", "O", "O", "O", "O", "O", "O", "O", "O", "O", "O", "O", "O", "O", "O", "O", "O", "O", "O", "O", "O", "O", "O", "O", "O", "O", "O", "O", "O", "O"], "positions_angstrom": [[6.74, 10.65, 4.46], [1.84, 4.81, 11.4], [4.21, 4.67, 8.77], [10.44, 3.4, 6.8], [2.85, 7.39, 9.45], [1.51, 9.65, 3.73], [0.86, 4.85, 0.16], [9.12, 6.61, 7.62], [2.2, 10.34, 8.9], [0.5, 6.77, 2.25], [4.73, 5.05, 12.53], [9.55, 5.86, 10.68], [8.89, 5.62, 2.53], [7.44, 1.09, 6.76], [1.14, 8.03, 12.49], [2.75, 8.02, 6.13], [4.73, 10.37, 7.11], [7.21, 5.19, 5.56], [4.86, 9.88, 10.67], [10.72, 8.68, 10.01], [7.95, 8.81, 11.67], [3.45, 5.06, 5.16], [10.29, 3.15, 12.04], [9.03, 7.96, 4.5], [1.9, 1.25, 6.02], [6.32, 6.64, 10.19], [1.4, 1.29, 2.15], [3.31, 2.0, 11.21], [7.44, 9.41, 8.85], [9.9, 0.65, 8.2], [1.79, 9.37, 0.56], [9.78, 9.8, 1.83], [8.31, 0.94, 11.01], [7.68, 3.6, 8.68], [4.49, 9.78, 2.09], [0.15, 4.07, 3.89], [10.08, 0.78, 4.5], [3.46, 6.77, 2.45], [9.75, 2.44, 1.11], [5.43, 7.87, 4.71], [5.7, 8.06, 13.19], [0.92, 5.89, 8.28], [2.61, 3.85, 2.7], [7.06, 7.97, 1.78], [5.06, 2.91, 6.17], [4.76, 1.89, 0.99], [5.65, 7.23, 7.41], [1.78, 2.66, 9.02], [5.69, 4.58, 2.07], [7.29, 0.85, 1.69], [7.25, 3.48, 11.57], [7.54, 2.88, 3.61], [7.22, 5.52, 25.79], [4.05, 1.01, 3.71], [3.46, 10.22, 13.62], [0.01, 9.32, 6.69], [8.93, 7.47, 14.52], [0.48, 0.44, 11.13], [5.47, 1.54, 9.18], [10.4, 10.41, 13.47], [0.64, 1.35, 0.4], [3.42, 8.46, 0.91], [2.83, 0.95, 12.93], [4.94, 9.69, 17.92], [3.02, 0.0, 7.39], [1.04, 2.63, 7.32], [8.43, 6.7, 24.75], [5.89, 6.44, 5.72], [1.88, 4.28, 4.56], [9.35, 0.85, 2.47], [0.41, 6.78, 21.27], [8.94, 10.68, 14.72], [7.96, 7.89, 16.15], [2.32, 3.82, 25.46], [1.04, 10.38, 1.96], [4.53, 9.37, 12.39], [7.08, 8.88, 4.68], [3.53, 4.02, 11.7], [9.9, 0.99, 10.03], [3.77, 2.88, 9.15], [3.15, 2.03, 2.19], [0.09, 9.6, 11.85], [0.41, 9.8, 8.66], [4.93, 7.93, 14.97], [7.6, 8.25, 13.36], [3.09, 6.36, 24.41], [8.36, 10.8, 20.11], [8.45, 4.27, 17.72], [3.04, 2.44, 15.5], [1.12, 3.15, 10.76], [1.28, 3.72, 13.34], [6.91, 2.08, 19.8], [10.29, 9.63, 3.98], [5.77, 5.97, 24.47], [6.01, 4.64, 9.56], [6.21, 2.62, 2.14], [10.96, 4.11, 17.06], [4.5, 5.75, 0.73], [5.41, 3.02, 25.41], [0.42, 0.93, 23.24], [4.07, 4.53, 6.83], [8.9, 3.73, 2.55], [5.77, 0.05, 2.98], [4.82, 0.7, 10.77], [4.54, 6.66, 8.89], [8.66, 10.74, 23.48], [10.27, 5.85, 0.93], [3.17, 1.71, 24.02], [0.54, 10.78, 15.06], [7.17, 5.85, 1.7], [0.34, 8.21, 23.98], [10.2, 6.89, 9.21], [9.71, 4.2, 13.81], [8.38, 2.1, 12.5], [9.08, 2.33, 7.58], [10.8, 0.32, 6.56], [7.33, 5.04, 15.6], [1.6, 9.29, 5.58], [7.94, 5.18, 7.27], [10.14, 8.42, 19.55], [5.77, 10.39, 8.6], [4.56, 8.69, 6.34], [3.47, 6.9, 4.88], [8.02, 0.95, 4.95], [8.22, 1.36, 25.9], [6.62, 4.91, 21.99], [10.76, 5.75, 18.91], [1.66, 5.68, 15.37], [2.72, 7.68, 16.6], [4.3, 5.24, 14.38], [3.84, 6.43, 19.66], [1.95, 0.78, 9.97], [1.81, 5.52, 1.65], [5.21, 8.08, 2.86], [8.06, 7.68, 21.32], [3.31, 10.58, 15.52], [8.49, 2.13, 15.33], [2.65, 5.59, 21.74], [5.95, 1.19, 17.62], [1.66, 7.5, 18.99], [7.22, 6.69, 22.95], [8.1, 9.63, 21.8], [3.18, 6.92, 14.71], [0.26, 5.52, 13.87], [9.67, 4.34, 23.83], [6.17, 8.85, 16.43], [1.58, 1.94, 14.11], [4.13, 4.49, 24.78], [3.93, 10.86, 24.56], [1.27, 2.17, 24.67], [10.65, 10.15, 23.73], [10.18, 7.36, 25.39], [9.46, 6.5, 20.45], [0.96, 8.76, 20.51], [7.49, 9.93, 25.13], [4.21, 2.0, 22.0], [1.63, 6.77, 23.07], [0.57, 2.27, 21.53], [3.69, 8.07, 18.44], [2.67, 0.49, 19.31], [7.42, 0.8, 14.09], [7.1, 2.22, 24.41], [10.06, 3.64, 18.91], [6.85, 5.6, 17.81], [1.78, 5.61, 19.92], [7.58, 3.27, 21.28], [5.28, 2.82, 18.81], [9.14, 8.48, 17.74], [4.61, 7.46, 25.36], [9.95, 0.84, 16.11], [1.58, 9.45, 16.15], [1.83, 2.98, 17.15], [4.61, 0.98, 16.11], [5.74, 4.01, 15.05], [4.37, 9.05, 21.87], [4.73, 5.32, 21.18], [10.07, 0.41, 19.25], [9.14, 4.08, 15.81], [0.68, 6.19, 17.08], [6.4, 10.92, 19.21], [0.59, 3.03, 2.4], [2.11, 8.61, 14.05], [4.24, 10.96, 22.53], [9.12, 5.73, 22.5], [8.3, 10.76, 7.79], [6.25, 8.4, 0.01], [2.17, 4.82, 18.01], [6.32, 2.32, 7.57], [7.14, 8.73, 23.46], [11.0, 8.1, 16.71], [5.1, 6.67, 11.87], [9.6, 9.42, 25.49], [10.08, 5.94, 15.62], [9.88, 2.07, 20.45], [2.11, 6.32, 12.82], [8.86, 4.16, 10.44], [8.95, 9.32, 10.12], [5.49, 7.17, 17.55], [6.14, 9.74, 20.92], [10.26, 9.47, 21.93], [5.41, 3.94, 17.04], [8.87, 4.51, 20.28], [1.72, 7.85, 3.14], [8.02, 3.98, 24.99], [2.28, 8.44, 22.14], [8.19, 6.05, 4.3], [1.92, 10.31, 24.97], [5.28, 7.18, 22.01], [7.17, 2.06, 10.1], [5.74, 2.02, 14.72], [7.4, 7.64, 8.23], [10.97, 5.32, 11.69], [7.7, 10.69, 12.2], [2.16, 10.08, 17.89], [6.6, 3.57, 5.09], [4.23, 3.97, 22.9], [3.27, 9.41, 20.09], [1.34, 7.82, 10.6], [8.69, 2.8, 22.91], [10.24, 2.96, 5.04], [6.09, 4.74, 19.43], [10.59, 5.8, 3.54], [0.74, 3.89, 20.32], [0.29, 5.79, 24.49], [10.66, 3.49, 25.52], [2.37, 1.59, 21.13], [8.15, 6.85, 11.17], [4.22, 4.91, 3.37], [6.14, 10.61, 15.27], [7.71, 9.97, 1.29], [9.0, 7.78, 2.35], [1.06, 1.77, 18.56], [0.46, 8.11, 0.85], [3.34, 10.17, 3.48], [10.54, 5.14, 7.29], [5.86, 0.23, 5.97], [10.6, 7.41, 13.41], [4.28, 10.99, 0.66], [7.49, 9.68, 17.9], [1.17, 0.75, 4.09], [0.78, 10.77, 20.17], [0.42, 2.18, 15.76], [3.5, 1.86, 17.89], [4.25, 8.92, 24.02], [3.68, 1.96, 5.28], [4.63, 0.92, 19.98], [6.22, 2.15, 22.51], [8.24, 6.83, 18.68], [2.37, 5.46, 9.6], [3.45, 9.17, 9.58], [6.42, 8.83, 10.48], [9.53, 1.83, 17.88], [9.72, 7.9, 6.45], [4.19, 3.43, 20.44], [10.11, 10.37, 17.5], [6.08, 0.32, 24.71], [6.22, 4.11, 12.98], [0.48, 3.45, 23.12], [11.0, 1.29, 12.82], [2.05, 7.42, 7.71]]}, "run_times": ["r²SCAN relaxation (260 atoms): 227 s on 16 vCPUs (AMD EPYC).", "r²SCAN single point with a search for lower states in the DFT code (260 atoms): 201 s on 32 vCPUs (AMD EPYC).", "HSE06 relaxation (260 atoms): 405 s on 32 vCPUs (AMD EPYC).", "HSE06 single point with a search for lower states in the DFT code (260 atoms): 1,134 s on 32 vCPUs (AMD EPYC).", "HISS single point with a search for lower states in the DFT code (260 atoms): 1,857 s on 32 vCPUs (Intel Xeon).", "TASK single point with a search for lower states in the DFT code (260 atoms): 219 s on 32 vCPUs (AMD EPYC)."]}